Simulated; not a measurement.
{"series": "Adsorption of H on monoclinic HfO₂(-111)", "what_changes": "how the surface is ended", "about": "These values are gathered from the members' own records, and the series may have further members that aren't given here. A pair of members is compared in the methods that have both. The methods disagree on it if two put it in opposite orders, each by more than any stated margin, and it's otherwise too close to tell if one is within that margin. Signs are counted likewise. A percentage is null where the mean size is within the margin. Agreement between methods doesn't show that they're right.", "quantities": [{"quantity": "adsorption energy, in eV", "methods_and_checks": ["Plane-wave PAW DFT, with one adsorbate in a periodic slab's cell. A learned potential proposed the poses, r²SCAN+rVV10 relaxed the best, and the other functionals took its lowest structure, which they relaxed again on metals and left as it was elsewhere, so another form may be lower in them. Each value is for the lowest structure found in which the adsorbate stays whole, counted from the clean slab and the free adsorbate, and is negative for binding. A member that reacted in every start, or in effect in its lowest structure, is missing. Reactions weren't searched for and no barrier was calculated, so a member with no remark on a lower product may be only metastable too. Members can also differ in their cell, as each one's coverage shows, and unlike surfaces in their slab's thickness and in how fully they're ended."], "members": [{"member": "bare monoclinic HfO₂(-111)", "note": "0.8 per nm²; H bonded to the surface's O at 0.96 Å; its class is unchecked against measurements", "r²SCAN+rVV10": -1.28, "rev-vdW-DF2": -1.32, "RPBE-D3": -1.15, "HSE06-D3": -1.22, "ωB97M-V": -1.13}, {"member": "chlorinated monoclinic HfO₂(-111), with 2.3 terminal Cl and 6.9 bridging Cl per nm²", "note": "0.8 per nm²; H bonded to the surface's Cl at 1.32 Å; its class is unchecked against measurements", "r²SCAN+rVV10": -0.85, "rev-vdW-DF2": -1.05, "RPBE-D3": -1.05, "HSE06-D3": -0.79, "ωB97M-V": -0.58}, {"member": "fluorinated monoclinic HfO₂(-111), with 18.3 F per nm²", "note": "0.8 per nm²; H bonded to the surface's F at 1.02 Å, with 1 Hf–F bond of the slab opened; counted from a metastable form of the clean slab; its class is unchecked against measurements", "r²SCAN+rVV10": -0.66, "rev-vdW-DF2": -0.84, "RPBE-D3": -0.7, "HSE06-D3": -0.68, "ωB97M-V": -0.43}, {"member": "hydroxylated monoclinic HfO₂(-111), with 2.3 terminal OH and 2.3 bridging OH per nm²", "note": "0.8 per nm²; H bonded to the surface's O at 0.96 Å, with 1 O–H bond of the slab opened; its class is unchecked against measurements", "r²SCAN+rVV10": -0.8, "rev-vdW-DF2": -0.88, "RPBE-D3": -0.66, "HSE06-D3": -0.73, "ωB97M-V": -0.63}, {"member": "hydroxylated monoclinic HfO₂(-111), with 2.3 terminal OH, 2.3 bridging OH and 2.3 H₂O per nm²", "note": "0.8 per nm²; H bonded to the surface's O at 0.98 Å, reaching below the outermost atoms; its class is unchecked against measurements; its own record has a doubt", "r²SCAN+rVV10": -0.6, "rev-vdW-DF2": -0.59, "RPBE-D3": -0.37, "HSE06-D3": -0.55, "ωB97M-V": -0.35}], "agreement": {"margin": 0.05, "all methods": {"on_each_member's_sign": {"agree": 5, "disagree": 0}, "on_each_pair's_order": {"agree": 8, "disagree": 0, "too_close_to_tell": 2}}, "rev-vdW-DF2 against r²SCAN+rVV10": {"on_each_member's_sign": {"agree": 5, "disagree": 0}, "on_each_pair's_order": {"agree": 8, "disagree": 0, "too_close_to_tell": 2}, "mean_difference": -0.098, "mean_absolute_difference_as_percent_of_the_mean_size": 12.2, "mean_absolute_difference_in_changes_between_members_as_percent_of_their_mean_size": 36.1}, "RPBE-D3 against r²SCAN+rVV10": {"on_each_member's_sign": {"agree": 5, "disagree": 0}, "on_each_pair's_order": {"agree": 8, "disagree": 0, "too_close_to_tell": 2}, "mean_difference": 0.052, "mean_absolute_difference_as_percent_of_the_mean_size": 17.7, "mean_absolute_difference_in_changes_between_members_as_percent_of_their_mean_size": 67.1}, "HSE06-D3 against r²SCAN+rVV10": {"on_each_member's_sign": {"agree": 5, "disagree": 0}, "on_each_pair's_order": {"agree": 8, "disagree": 0, "too_close_to_tell": 2}, "mean_difference": 0.044, "mean_absolute_difference_as_percent_of_the_mean_size": 6.2, "mean_absolute_difference_in_changes_between_members_as_percent_of_their_mean_size": 12.3}, "ωB97M-V against r²SCAN+rVV10": {"on_each_member's_sign": {"agree": 5, "disagree": 0}, "on_each_pair's_order": {"agree": 9, "disagree": 0, "too_close_to_tell": 1}, "mean_difference": 0.214, "mean_absolute_difference_as_percent_of_the_mean_size": 25.5, "mean_absolute_difference_in_changes_between_members_as_percent_of_their_mean_size": 20.6}}}]}